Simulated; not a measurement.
{"step": "Si2Cl6* → SiCl2SiCl3* + Cl*", "face": "C54-TiSi₂(131)", "method": "r²SCAN+rVV10 single points in two plane-wave PAW programs, our DFT code and VASP 6.6.1 (at 600 eV, mostly on its GW or hard potentials, with real-space projectors and from a rough start in RPBE), on a saddle and the minima on its two sides, as rev-vdW-DF2 made them from a learned potential's path. They share the slab of 72 atoms, the k-mesh and the smearing. Both values are without spin, so that they can be compared. rev-vdW-DF2 found no moment at the saddle, though r²SCAN may have a lower, magnetic state. The minima needn't be the lowest states of the reactants and products, and a star marks what is adsorbed. This tests the programs, and says nothing of the functional's own error.", "bonded": {"before": "Cl to 1 Ti (×2)", "top": "Cl to 1 Ti (×2)", "after": "Cl to 1 Ti (×2); Si to 1 Si; Cl to 1 Si and 1 Ti"}, "top_above_the_minimum_before_it_eV": {"our DFT code": 0.146, "VASP": 0.152, "difference": "0.006 eV, 4.0% of their mean size"}, "top_above_the_minimum_after_it_eV": {"our DFT code": 1.421, "VASP": 1.419, "difference": "0.002 eV, 0.1% of their mean size"}, "run_times": ["r²SCAN+rVV10 single point on a slab in our DFT code, with a search for lower electronic states, 3 runs (80 atoms): 113 to 289 s each on 16 vCPUs (AMD EPYC, Intel Xeon)."]}